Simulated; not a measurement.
{"material": "Pm-3m BaSnO₃(110) on Cmcm CaPtO₃(110)", "family": "junctions of semiconductors and insulators", "design": {"substrate": "CaPtO3", "film": "BaSnO3", "fit": 1}, "method": "One abrupt interface between two stoichiometric slabs in vacuum, at 0 K, with the film strained to the substrate. Each crystal was relaxed beforehand in r²SCAN+rVV10 in VASP. The learned potential PET-MAD ranked its faces and endings, and with D3 chose the arrangement, and but for a ferromagnet set the film's thinning and inner displacements and each slab's far face, which DFT holds as they are. r²SCAN+rVV10 in our DFT code (PAW, 480 eV, dipole correction) relaxed up to 6 Å on each side of the interface, and the same atoms of each slab alone, for up to three pairs of endings. The values are those of the pair with the highest work of separation less what its two cuts cost in the potential. Band edges are those of the unstrained bulk crystals in HSE06, plus any spin–orbit shift from r²SCAN in VASP, lined up by the atoms' potentials in each slab's middle, and followed to the interface along any field there.", "check_against_measurements": {"summary": "The valence offsets were compared with published measurements on 103 pairs, whatever face was measured, and the conduction offsets on 40, many of them derived from measured gaps. They were 0.91 and 0.93 eV off (root mean square). Half of the valence offsets were within 0.38 eV, but 19 missed by over 1 eV, and the worst by 3.9 eV. Sorted afterwards, those with a face that is said to be made neutral by a partly filled plane, or with a warning of a field, did no better than predicting no change, and those with a gap of over 6 eV were about 1.2 eV off. The work and the dipole are unchecked. About a fifth of the library was added after this comparison: most of its magnets, ordered alloys and semimetals, every crystal of over 24 atoms, and those with Pr, Nd or a noble gas.", "properties": {"valence offset": {"bar": "missed, with a mean error in a change of 0.92 eV, against a bar of 0.35 and 1.76 for predicting no change", "least_change_taken_as_resolved": "0.95 eV"}, "conduction offset": {"bar": "missed, with a mean error in a change of 0.70 eV, against a bar of 0.35 and 1.42 for predicting no change", "least_change_taken_as_resolved": "0.95 eV"}}}, "warnings": ["Nothing tests whether the two crystals would react, or whether this interface could be grown. Other faces, endings or oxygen contents can give very different values."], "caution": "Some of these results are doubtful; see the notes after them.", "substrate": {"formula": "CaPtO3", "space_group": "Cmcm", "lattice_lengths_A": [3.142, 9.849, 7.357], "face": "(110)", "cells_in_the_ending": 1, "outer_planes_before_relaxing": "O, O at 0.8 Å, Ca at 1.1 Å, Pt₂O at 1.8 Å", "hse06_gap_eV": 3.11, "spin_orbit_coupling_included": true, "bare_ionisation_energy_eV": 6.44, "bare_electron_affinity_eV": 3.34}, "film": {"formula": "BaSnO3", "space_group": "Pm-3m", "lattice_lengths_A": [4.123, 4.123, 4.123], "face": "(110)", "cells_in_the_ending": 1, "outer_planes_before_relaxing": "O, BaSnO at 1.5 Å, O₂ at 2.9 Å", "hse06_gap_eV": 2.58, "spin_orbit_coupling_included": true, "bare_ionisation_energy_eV": 7.56, "bare_electron_affinity_eV": 4.97}, "fit": "3 cells of BaSnO₃(110) on 2 of CaPtO₃(110), with [1-11] along [001], in 76.1 Å² and 265 atoms; the film is strained by +3.0% and +2.4% in the plane and −1.4% along its normal", "values": {"valence_offset_eV": -1.36, "conduction_offset_eV": -1.88, "work_of_separation_J_per_m2": 2.49, "shortest_distance_across_A": 2.01, "interface_dipole_eV": -0.25, "alignment": "staggered (type II), with the lower conduction edge in BaSnO₃ and the higher valence edge in CaPtO₃"}, "standard_errors": {"work_of_separation_J_per_m2": 0.11, "valence_offset_eV": 0.16, "conduction_offset_eV": 0.16, "interface_dipole_eV": 0.07, "shortest_distance_across_A": 0.02}, "definitions": {"valence_offset_eV": "The film's valence edge less the substrate's.", "conduction_offset_eV": "The film's conduction edge less the substrate's.", "work_of_separation_J_per_m2": "The energy to part the interface into two relaxed slabs, with the film still strained.", "shortest_distance_across_A": "The shortest distance between an atom of the substrate and one of the film.", "interface_dipole_eV": "How far joining raises the film's levels against the substrate's, from where a common vacuum level puts them.", "standard_errors": "Rough allowances for tied endings, a field in a slab or charge in r²SCAN's bands. They aren't statistical, and leave out the method's own error."}, "search": ["the learned potential PET-MAD, with D3's dispersion, relaxed 48 placings of 2 pairs of endings, and has a work of separation of 2.63 J/m² for this one", "CaPtO₃ ends, before relaxing and in one cell of its face, in O, O at 0.8 Å, Ca at 1.1 Å, Pt₂O at 1.8 Å", "BaSnO₃ ends, before relaxing and in one cell of its face, in O, BaSnO at 1.5 Å, O₂ at 2.9 Å"], "other_endings": ["in the same DFT with CaPtO₃ ending in O₂, Ca at 0.4 Å, Pt₂O at 1.0 Å, O at 1.4 Å, which ranks 0.06 J/m² behind: valence offset −1.67 eV, conduction offset −2.20 eV, dipole −0.40 eV and work of separation 2.27 J/m²", "another pair of endings ties with the first, in this ranking or in the potential's alone, so its values could have come first"], "bonding": "shortest distance across 2.01 Å (O–Pt, the film's atom first); contacts within 1.17 times their covalent radii and 0.7 Å of both atoms' shortest: O–Pt 3.9 per nm² at 2.01–2.08 Å, Sn–O 3.9 per nm² at 2.14–2.17 Å, O–Ca 6.6 per nm² at 2.17–2.49 Å, Ba–O 6.6 per nm² at 2.49–2.81 Å", "structure": {"cell_A": [[0.0, 7.357, 0.0], [-10.338, 0.0, 0.0], [0.0, 0.0, 57.6]], "symbols": "O O Ca O Pt Pt O Ca O O O O Ca O Pt Pt O Ca O O O O Ca O Pt Pt O Ca O O O O Ca O Pt Pt O Ca O O O O Ca O Pt Pt O Ca O O O O Ca O Pt Pt O Ca O O O O Ca O Pt Pt O Ca O O O O Ca O Pt Pt O Ca O O O O Ca O Pt Pt O Ca O O O O Ca O Pt Pt O Ca O O O O Ca O Pt Pt O Ca O O O O Ca O Pt Pt O Ca O O O O Ca O Pt Pt O Ca O O O O Ca O Pt Pt O Ca O O O O Ca O Pt Pt O Ca O O O O Ca O Pt Pt O Ca O O O Ba Sn O O O Ba Sn O O O Ba Sn O O O Ba Sn O O O Ba Sn O O O Ba Sn O O O Ba Sn O O O Ba Sn O O O Ba Sn O O O Ba Sn O O O Ba Sn O O O Ba Sn O O O Ba Sn O O O Ba Sn O O O Ba Sn O O O Ba Sn O O O Ba Sn O O O Ba Sn O O O Ba Sn O O O Ba Sn O O O Ba Sn O O", "substrate_atoms": 160, "positions_from_the_learned_potential_A": [[-4.44, 0.93, 6.73], [-2.02, 4.32, 7.29], [-0.85, 2.4, 7.4], [-4.32, 5.71, 7.99], [-3.52, 3.95, 8.42], [-3.74, 0.26, 8.35], [-2.79, 2.01, 8.52], [-1.16, 5.6, 9.01], [-0.15, 0.35, 9.56], [-0.16, 3.42, 9.48], [-2.91, 7.03, 10.25], [-2.95, 3.99, 10.32], [-1.78, 1.83, 10.59], [-0.2, 5.51, 11.12], [-4.62, 3.67, 11.39], [-4.59, 7.35, 11.4], [-3.83, 1.84, 11.62], [-2.25, 5.55, 12.1], [-1.13, 0.35, 12.49], [-1.13, 3.33, 12.49], [-3.88, 7.01, 13.26], [-3.88, 4.03, 13.26], [-2.73, 1.84, 13.63], [-1.17, 5.52, 14.13], [-0.39, 3.68, 14.37], [-0.39, 0.0, 14.37], [-4.78, 1.84, 14.62], [-3.23, 5.52, 15.12], [-2.08, 0.35, 15.48], [-2.08, 3.33, 15.48], [-4.83, 7.01, 16.26], [-4.83, 4.03, 16.26], [-3.68, 1.84, 16.62], [-2.13, 5.52, 17.12], [-1.35, 3.68, 17.37], [-1.35, 0.0, 17.37], [-0.57, 1.84, 17.62], [-4.18, 5.52, 18.11], [-3.04, 0.35, 18.48], [-3.04, 3.33, 18.48], [-0.62, 7.01, 19.25], [-0.62, 4.03, 19.25], [-4.64, 1.84, 19.62], [-3.08, 5.52, 20.11], [-2.3, 3.68, 20.36], [-2.3, 0.0, 20.36], [-1.52, 1.84, 20.61], [-5.14, 5.52, 21.11], [-3.99, 0.35, 21.47], [-3.99, 3.33, 21.47], [-1.57, 7.01, 22.24], [-1.57, 4.03, 22.24], [-0.42, 1.84, 22.61], [-4.04, 5.52, 23.11], [-3.26, 3.68, 23.35], [-3.26, 0.0, 23.35], [-2.48, 1.84, 23.6], [-0.92, 5.52, 24.1], [-4.95, 0.35, 24.46], [-4.95, 3.33, 24.46], [-2.52, 7.03, 25.22], [-2.55, 4.02, 25.24], [-1.41, 1.85, 25.66], [-4.97, 5.52, 26.07], [-4.24, 3.68, 26.37], [-4.2, 0.01, 26.33], [-3.46, 1.85, 26.64], [-1.87, 5.52, 27.08], [-0.73, 0.38, 27.41], [-0.72, 3.36, 27.47], [-3.52, 7.07, 28.19], [-3.56, 4.06, 28.24], [-2.46, 1.95, 28.78], [-0.72, 5.55, 29.03], [-5.21, 3.63, 29.4], [-5.22, 7.28, 29.38], [-4.51, 1.77, 29.77], [-2.74, 5.64, 30.07], [-1.65, 3.47, 30.28], [-5.73, 7.0, 31.25], [-9.61, 0.93, 6.73], [-7.19, 4.32, 7.29], [-6.02, 2.4, 7.4], [-9.48, 5.71, 7.99], [-8.69, 3.95, 8.42], [-8.91, 0.26, 8.35], [-7.96, 2.01, 8.52], [-6.33, 5.6, 9.01], [-5.32, 0.35, 9.56], [-5.33, 3.42, 9.48], [-8.08, 7.03, 10.25], [-8.12, 3.99, 10.32], [-6.95, 1.83, 10.59], [-5.36, 5.51, 11.12], [-9.79, 3.67, 11.39], [-9.75, 7.35, 11.4], [-9.0, 1.84, 11.62], [-7.42, 5.55, 12.1], [-6.3, 0.35, 12.49], [-6.3, 3.33, 12.49], [-9.04, 7.01, 13.26], [-9.04, 4.03, 13.26], [-7.9, 1.84, 13.63], [-6.34, 5.52, 14.13], [-5.56, 3.68, 14.37], [-5.56, 0.0, 14.37], [-9.95, 1.84, 14.62], [-8.4, 5.52, 15.12], [-7.25, 0.35, 15.48], [-7.25, 3.33, 15.48], [-10.0, 7.01, 16.26], [-10.0, 4.03, 16.26], [-8.85, 1.84, 16.62], [-7.3, 5.52, 17.12], [-6.52, 3.68, 17.37], [-6.52, 0.0, 17.37], [-5.74, 1.84, 17.62], [-9.35, 5.52, 18.11], [-8.21, 0.35, 18.48], [-8.21, 3.33, 18.48], [-5.78, 7.01, 19.25], [-5.78, 4.03, 19.25], [-9.81, 1.84, 19.62], [-8.25, 5.52, 20.11], [-7.47, 3.68, 20.36], [-7.47, 0.0, 20.36], [-6.69, 1.84, 20.61], [-10.31, 5.52, 21.11], [-9.16, 0.35, 21.47], [-9.16, 3.33, 21.47], [-6.74, 7.01, 22.24], [-6.74, 4.03, 22.24], [-5.59, 1.84, 22.61], [-9.21, 5.52, 23.11], [-8.43, 3.68, 23.35], [-8.43, 0.0, 23.35], [-7.65, 1.84, 23.6], [-6.09, 5.52, 24.1], [-10.12, 0.35, 24.46], [-10.12, 3.33, 24.46], [-7.69, 7.02, 25.23], [-7.7, 4.01, 25.22], [-6.56, 1.83, 25.63], [-10.15, 5.52, 26.08], [-9.38, 3.68, 26.34], [-9.38, 0.01, 26.34], [-8.62, 1.84, 26.61], [-7.02, 5.51, 27.06], [-5.85, 0.32, 27.43], [-5.92, 3.29, 27.48], [-8.64, 7.02, 28.23], [-8.58, 4.02, 28.17], [-7.58, 1.86, 28.68], [-5.97, 5.46, 29.07], [-10.28, 3.69, 29.33], [-0.02, 0.05, 29.3], [-9.6, 1.85, 29.65], [-8.02, 5.43, 29.96], [-6.92, 3.06, 30.49], [-9.75, 6.9, 31.1], [-0.26, 6.78, 50.87], [-1.27, 4.53, 49.87], [-1.13, 0.64, 49.62], [-9.92, 2.11, 49.65], [-2.13, 2.07, 48.52], [-0.38, 6.93, 48.08], [-9.79, 1.92, 46.8], [-2.88, 3.14, 46.86], [-1.14, 4.34, 46.86], [-0.29, 6.81, 45.41], [-2.01, 1.9, 45.41], [-1.15, 4.35, 43.97], [-1.15, 0.67, 43.97], [-9.77, 1.9, 43.97], [-2.01, 1.9, 42.53], [-0.29, 6.81, 42.53], [-9.77, 1.9, 41.1], [-2.87, 3.13, 41.1], [-1.15, 4.35, 41.1], [-0.29, 6.81, 39.66], [-2.01, 1.9, 39.66], [-1.15, 4.35, 38.22], [-1.15, 0.67, 38.22], [-9.77, 1.9, 38.22], [-2.01, 1.9, 36.78], [-0.29, 6.81, 36.78], [-9.79, 1.93, 35.4], [-2.91, 3.12, 35.36], [-1.18, 4.31, 35.38], [-0.33, 6.74, 33.88], [-2.03, 1.8, 33.62], [-1.12, 4.28, 32.64], [-0.88, 0.6, 32.33], [-9.62, 1.86, 32.71], [-1.65, 0.48, 30.4], [-3.71, 4.32, 50.87], [-4.72, 2.08, 49.87], [-4.57, 5.55, 49.62], [-3.02, 7.02, 49.65], [-5.58, 6.97, 48.52], [-3.82, 4.48, 48.08], [-2.89, 6.83, 46.8], [-6.33, 0.68, 46.86], [-4.59, 1.89, 46.86], [-3.74, 4.35, 45.41], [-5.46, 6.81, 45.41], [-4.6, 1.9, 43.97], [-4.6, 5.58, 43.97], [-2.87, 6.81, 43.97], [-5.46, 6.81, 42.53], [-3.74, 4.35, 42.53], [-2.87, 6.81, 41.1], [-6.32, 0.67, 41.1], [-4.6, 1.9, 41.1], [-3.74, 4.35, 39.66], [-5.46, 6.81, 39.66], [-4.6, 1.9, 38.22], [-4.6, 5.58, 38.22], [-2.87, 6.81, 38.22], [-5.46, 6.81, 36.78], [-3.74, 4.35, 36.78], [-2.87, 6.79, 35.3], [-6.27, 0.71, 35.39], [-4.55, 1.87, 35.4], [-3.85, 4.24, 33.91], [-5.36, 6.85, 34.0], [-4.51, 1.85, 32.39], [-4.76, 5.54, 32.52], [-2.93, 6.47, 32.31], [-4.24, 4.21, 31.07], [-7.15, 1.87, 50.87], [-8.16, 6.98, 49.87], [-8.02, 3.1, 49.62], [-6.47, 4.56, 49.65], [-9.02, 4.52, 48.52], [-7.27, 2.03, 48.08], [-6.34, 4.38, 46.8], [-9.77, 5.59, 46.86], [-8.03, 6.79, 46.86], [-7.18, 1.9, 45.41], [-8.9, 4.35, 45.41], [-8.04, 6.81, 43.97], [-8.04, 3.13, 43.97], [-6.32, 4.35, 43.97], [-8.9, 4.35, 42.53], [-7.18, 1.9, 42.53], [-6.32, 4.35, 41.1], [-9.77, 5.58, 41.1], [-8.04, 6.81, 41.1], [-7.18, 1.9, 39.66], [-8.9, 4.35, 39.66], [-8.04, 6.81, 38.22], [-8.04, 3.13, 38.22], [-6.32, 4.35, 38.22], [-8.9, 4.35, 36.78], [-7.18, 1.9, 36.78], [-6.33, 4.34, 35.39], [-9.78, 5.57, 35.37], [-8.05, 6.86, 35.4], [-7.0, 1.96, 33.75], [-8.97, 4.33, 33.95], [-7.96, 6.97, 32.81], [-8.05, 3.21, 32.4], [-6.62, 4.68, 32.7], [-9.36, 4.14, 31.12]], "relaxed_positions_A": [[-4.44, 0.93, 6.73], [-2.02, 4.32, 7.29], [-0.85, 2.4, 7.4], [-4.32, 5.71, 7.99], [-3.52, 3.95, 8.42], [-3.74, 0.26, 8.35], [-2.79, 2.01, 8.52], [-1.16, 5.6, 9.01], [-0.15, 0.35, 9.56], [-0.16, 3.42, 9.48], [-2.91, 7.03, 10.25], [-2.95, 3.99, 10.32], [-1.78, 1.83, 10.59], [-0.2, 5.51, 11.12], [-4.62, 3.67, 11.39], [-4.59, 7.35, 11.4], [-3.83, 1.84, 11.62], [-2.25, 5.55, 12.1], [-1.13, 0.35, 12.49], [-1.13, 3.33, 12.49], [-3.88, 7.01, 13.26], [-3.88, 4.03, 13.26], [-2.73, 1.84, 13.63], [-1.17, 5.52, 14.13], [-0.39, 3.68, 14.37], [-0.39, 0.0, 14.37], [-4.78, 1.84, 14.62], [-3.23, 5.52, 15.12], [-2.08, 0.35, 15.48], [-2.08, 3.33, 15.48], [-4.83, 7.01, 16.26], [-4.83, 4.03, 16.26], [-3.68, 1.84, 16.62], [-2.13, 5.52, 17.12], [-1.35, 3.68, 17.37], [-1.35, 0.0, 17.37], [-0.57, 1.84, 17.62], [-4.18, 5.52, 18.11], [-3.04, 0.35, 18.48], [-3.04, 3.33, 18.48], [-0.62, 7.01, 19.25], [-0.62, 4.03, 19.25], [-4.64, 1.84, 19.62], [-3.08, 5.52, 20.11], [-2.3, 3.68, 20.36], [-2.3, 0.0, 20.36], [-1.52, 1.84, 20.61], [-5.14, 5.52, 21.11], [-3.99, 0.35, 21.47], [-3.99, 3.33, 21.47], [-1.57, 7.01, 22.24], [-1.57, 4.03, 22.24], [-0.42, 1.84, 22.61], [-4.04, 5.52, 23.11], [-3.26, 3.68, 23.35], [-3.26, 0.0, 23.35], [-2.48, 1.84, 23.6], [-0.92, 5.52, 24.1], [-4.95, 0.35, 24.46], [-4.95, 3.33, 24.46], [-2.52, 7.02, 25.22], [-2.55, 4.04, 25.24], [-1.41, 1.86, 25.64], [-4.99, 5.53, 26.08], [-4.24, 3.68, 26.36], [-4.21, 0.01, 26.33], [-3.45, 1.85, 26.64], [-1.87, 5.52, 27.07], [-0.73, 0.4, 27.4], [-0.73, 3.36, 27.47], [-3.52, 7.07, 28.21], [-3.58, 4.08, 28.24], [-2.43, 1.97, 28.76], [-0.72, 5.56, 29.03], [-5.21, 3.62, 29.39], [-5.22, 7.28, 29.34], [-4.46, 1.77, 29.72], [-2.72, 5.64, 30.05], [-1.64, 3.47, 30.29], [-5.53, 7.03, 31.21], [-9.61, 0.93, 6.73], [-7.19, 4.32, 7.29], [-6.02, 2.4, 7.4], [-9.48, 5.71, 7.99], [-8.69, 3.95, 8.42], [-8.91, 0.26, 8.35], [-7.96, 2.01, 8.52], [-6.33, 5.6, 9.01], [-5.32, 0.35, 9.56], [-5.33, 3.42, 9.48], [-8.08, 7.03, 10.25], [-8.12, 3.99, 10.32], [-6.95, 1.83, 10.59], [-5.36, 5.51, 11.12], [-9.79, 3.67, 11.39], [-9.75, 7.35, 11.4], [-9.0, 1.84, 11.62], [-7.42, 5.55, 12.1], [-6.3, 0.35, 12.49], [-6.3, 3.33, 12.49], [-9.04, 7.01, 13.26], [-9.04, 4.03, 13.26], [-7.9, 1.84, 13.63], [-6.34, 5.52, 14.13], [-5.56, 3.68, 14.37], [-5.56, 0.0, 14.37], [-9.95, 1.84, 14.62], [-8.4, 5.52, 15.12], [-7.25, 0.35, 15.48], [-7.25, 3.33, 15.48], [-10.0, 7.01, 16.26], [-10.0, 4.03, 16.26], [-8.85, 1.84, 16.62], [-7.3, 5.52, 17.12], [-6.52, 3.68, 17.37], [-6.52, 0.0, 17.37], [-5.74, 1.84, 17.62], [-9.35, 5.52, 18.11], [-8.21, 0.35, 18.48], [-8.21, 3.33, 18.48], [-5.78, 7.01, 19.25], [-5.78, 4.03, 19.25], [-9.81, 1.84, 19.62], [-8.25, 5.52, 20.11], [-7.47, 3.68, 20.36], [-7.47, 0.0, 20.36], [-6.69, 1.84, 20.61], [-10.31, 5.52, 21.11], [-9.16, 0.35, 21.47], [-9.16, 3.33, 21.47], [-6.74, 7.01, 22.24], [-6.74, 4.03, 22.24], [-5.59, 1.84, 22.61], [-9.21, 5.52, 23.11], [-8.43, 3.68, 23.35], [-8.43, 0.0, 23.35], [-7.65, 1.84, 23.6], [-6.09, 5.52, 24.1], [-10.12, 0.35, 24.46], [-10.12, 3.33, 24.46], [-7.69, 7.01, 25.23], [-7.7, 4.02, 25.23], [-6.56, 1.84, 25.61], [-10.16, 5.53, 26.08], [-9.38, 3.69, 26.33], [-9.38, 0.01, 26.33], [-8.61, 1.85, 26.58], [-7.03, 5.5, 27.04], [-5.87, 0.32, 27.44], [-5.93, 3.28, 27.47], [-8.65, 7.03, 28.22], [-8.58, 4.03, 28.16], [-7.59, 1.88, 28.63], [-6.01, 5.46, 29.09], [-10.28, 3.69, 29.32], [-0.02, 0.07, 29.29], [-9.59, 1.87, 29.65], [-8.1, 5.48, 29.89], [-6.86, 2.92, 30.53], [-9.72, 6.92, 31.08], [-0.2, 6.77, 50.84], [-1.2, 4.52, 49.84], [-1.06, 0.63, 49.59], [-9.85, 2.1, 49.62], [-2.06, 2.06, 48.49], [-0.31, 6.92, 48.05], [-9.72, 1.91, 46.77], [-2.81, 3.13, 46.83], [-1.07, 4.33, 46.84], [-0.22, 6.79, 45.38], [-1.95, 1.89, 45.38], [-1.08, 4.34, 43.94], [-1.08, 0.66, 43.94], [-9.7, 1.89, 43.94], [-1.95, 1.89, 42.51], [-0.22, 6.79, 42.51], [-9.7, 1.89, 41.07], [-2.81, 3.12, 41.07], [-1.08, 4.34, 41.07], [-0.22, 6.79, 39.63], [-1.95, 1.89, 39.63], [-1.08, 4.34, 38.19], [-1.08, 0.66, 38.19], [-9.7, 1.89, 38.19], [-1.95, 1.89, 36.76], [-0.22, 6.79, 36.76], [-9.71, 1.93, 35.35], [-2.83, 3.1, 35.32], [-1.12, 4.31, 35.37], [-0.26, 6.75, 33.87], [-1.96, 1.81, 33.64], [-1.05, 4.29, 32.62], [-0.81, 0.62, 32.31], [-9.56, 1.86, 32.71], [-1.64, 0.49, 30.41], [-3.64, 4.31, 50.84], [-4.65, 2.07, 49.84], [-4.51, 5.54, 49.59], [-2.96, 7.0, 49.62], [-5.51, 6.96, 48.49], [-3.76, 4.47, 48.05], [-2.83, 6.82, 46.77], [-6.26, 0.67, 46.83], [-4.52, 1.88, 46.84], [-3.67, 4.34, 45.38], [-5.39, 6.79, 45.38], [-4.53, 1.89, 43.94], [-4.53, 5.57, 43.94], [-2.81, 6.79, 43.94], [-5.39, 6.79, 42.51], [-3.67, 4.34, 42.51], [-2.81, 6.79, 41.07], [-6.25, 0.66, 41.07], [-4.53, 1.89, 41.07], [-3.67, 4.34, 39.63], [-5.39, 6.79, 39.63], [-4.53, 1.89, 38.19], [-4.53, 5.57, 38.19], [-2.81, 6.79, 38.19], [-5.39, 6.79, 36.76], [-3.67, 4.34, 36.76], [-2.8, 6.78, 35.25], [-6.2, 0.7, 35.35], [-4.48, 1.85, 35.4], [-3.79, 4.21, 33.9], [-5.31, 6.84, 33.97], [-4.43, 1.85, 32.36], [-4.7, 5.51, 32.52], [-2.87, 6.43, 32.34], [-4.22, 4.19, 31.04], [-7.09, 1.86, 50.84], [-8.09, 6.97, 49.84], [-7.95, 3.08, 49.59], [-6.4, 4.55, 49.62], [-8.95, 4.51, 48.49], [-7.2, 2.02, 48.05], [-6.27, 4.37, 46.77], [-9.7, 5.58, 46.83], [-7.97, 6.78, 46.84], [-7.11, 1.89, 45.38], [-8.84, 4.34, 45.38], [-7.98, 6.79, 43.94], [-7.98, 3.12, 43.94], [-6.25, 4.34, 43.94], [-8.84, 4.34, 42.51], [-7.11, 1.89, 42.51], [-6.25, 4.34, 41.07], [-9.7, 5.57, 41.07], [-7.98, 6.79, 41.07], [-7.11, 1.89, 39.63], [-8.84, 4.34, 39.63], [-7.98, 6.79, 38.19], [-7.98, 3.12, 38.19], [-6.25, 4.34, 38.19], [-8.84, 4.34, 36.76], [-7.11, 1.89, 36.76], [-6.28, 4.33, 35.35], [-9.71, 5.57, 35.34], [-7.98, 6.86, 35.36], [-6.94, 1.94, 33.74], [-8.9, 4.33, 33.93], [-7.88, 6.96, 32.76], [-7.98, 3.2, 32.34], [-6.56, 4.68, 32.68], [-9.32, 4.16, 31.11]], "largest_force_eV_per_A": 0.074}, "notes_on_the_results": {"known_limit": "An outer plane is only partly filled on BaSnO₃(110) (which keeps O of a plane of O₂) and CaPtO₃(110) (which keeps O of a plane of O₂). Such a face's bare levels may be far from a real surface's, and so may the line-up where the crystals hardly bond. The comparison with measurements didn't count these among its partly filled polar planes. Where a line on other endings gives only their values, their warnings weren't printed. Such an ending may have a field, charge in its bands, next to no gap or rearranged atoms, as about half of those in a test of junctions did. Our DFT code often warns that a k-mesh, which is shifted off Γ, lacks the crystal's symmetry. For 107 bulk crystals with that warning, the HSE06 gaps were within 0.1 eV of VASP's. Its effect on the slabs is untested.", "warnings": ["Alone, the slab of CaPtO₃ has states deep in its gap, as a face that isn't fully reconstructed does. Its bare levels, the dipole and the work may therefore be far from a real surface's.", "The interface has rearranged, moving an atom of O in BaSnO₃ by 3.2 Å. The work includes that, and another search could end elsewhere."]}, "run_times": ["structure search with the learned potential PET-MAD and D3 (265 atoms): 1,550 s on 16 vCPUs (AMD EPYC).", "r²SCAN+rVV10 potentials and edges of a bulk crystal in our DFT code, 2 runs (5 to 10 atoms): 5 to 8 s each on 16 vCPUs (AMD EPYC).", "HSE06 band edges of a bulk crystal in our DFT code, 2 runs (5 to 10 atoms): 6 s each on 16 vCPUs (AMD EPYC).", "r²SCAN+rVV10 relaxation of a slab in our DFT code, 5 runs (105 to 265 atoms): 177 to 2,039 s each on 16 vCPUs (AMD EPYC, Intel Xeon).", "r²SCAN+rVV10 single point of a slab in our DFT code, 5 runs (105 to 265 atoms): 65 to 2,121 s each on 16 vCPUs (AMD EPYC, Intel Xeon)."]}